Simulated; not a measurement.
{"formula": "BaCuF5", "space_group": "C2/m", "property": "orbital make-up of the electronic states", "method": {"name": "r²SCAN, with Löwdin's projections of the states", "program": "our DFT code", "known_error": "In our tests on 61 crystals, our DFT code and VASP agreed within 0.05 eV on a centre and 1 point on a share nine times in ten, but another choice of orbitals often changes a share by 10 to 60% of itself, and typically moves a centre by 0.1 eV, or by 0.3 for an early metal's d and 0.7 for a metal's p."}, "notes": ["Our DFT code projects the states on free atoms' orbitals, made orthogonal by Löwdin's method, and our own script averages over energy, so counts and shares are approximate.", "A shell's centre is the mean energy of the middle 80% of its filled states, over all its element's atoms, and its marks are the means around their 10% and 90% points. Its count includes its share of the bonds, so a formally empty shell has one too.", "What a shell has below the lowest energy that is counted, as in the 2s bands of N, O and F, is left out, so its count can be short.", "Energies are from the valence-band top, and states are counted down to −12 eV, or −17 for Ba 5p. A shell may have gaps between its marks, so its centre is a mean and needn't be a level. Weight in a distant band can pull a mark far out, and the centre too.", "The shares of the highest filled and the lowest empty state are means over any states that are degenerate with them. Those within 0.3 eV can differ, since a flatter band nearby can outweigh that state.", "The rest of the states lies in shells that aren't named, such as most elements' outer s, or in no orbital, as between the atoms. Most metals' empty p shells aren't projected on, so their neighbours' counts and shares take in part of that weight.", "The empty d shell of Ba is projected on for the shares, and not for the counts.", "The d shell of Ba is wide enough to take in part of the neighbours' states, so its weight in the filled states can be too high.", "These states are calculated without spin–orbit coupling, which would split Ba 5p.", "The remaining notes are on the crystal's structure and ground state.", "r²SCAN can choose the wrong magnetic order, or give one to a crystal that really has none."], "caution": "The crystal's structure or ground state is in some doubt; see the notes after the results.", "structure": {"cell": {"a": 8.918, "b": 3.942, "c": 5.884, "beta": 113.29}, "sites": [["Ba", "2a", 0, 0, 0], ["Cu", "2d", 0, 0.5, 0.5], ["F", "2c", 0, 0, 0.5], ["F", "4i", 0.3372, 0, 0.1781], ["F", "4i", 0.3609, 0, 0.6664]], "relaxed_in": "r²SCAN", "starting_structure": "a guess, made by putting other elements into another crystal's structure, and relaxing or resizing it with learned potentials"}, "values": {"filled_shells": {"Ba 5p": {"electrons_per_atom": 6.0, "centre_eV": -8.93, "lower_mark_eV": -9.2, "upper_mark_eV": -7.6}, "Cu 3d": {"electrons_per_atom": 8.7, "centre_eV": -3.46, "lower_mark_eV": -5.5, "upper_mark_eV": -1.1}, "F 2p": {"electrons_per_atom": 5.7, "centre_eV": -2.05, "lower_mark_eV": -4.5, "upper_mark_eV": -0.8}}, "shares_within_0.3_eV_of_the_valence_band_top_percent": {"F 2p": 71, "Cu 3d": 27, "Ba 5d": 1, "the rest": 2}, "shares_within_0.3_eV_of_the_conduction_band_bottom_percent": {"Cu 3d": 59, "F 2p": 38, "the rest": 3}, "shares_of_the_highest_filled_state_percent": {"F 2p": 72, "Cu 3d": 26, "the rest": 2}, "shares_of_the_lowest_empty_state_percent": {"Cu 3d": 63, "F 2p": 34, "the rest": 3}}, "ground_state": {"method": "r²SCAN", "program": "our DFT code", "energy_above_hull_meV_per_atom": 25, "magnetic_order": "antiferromagnetic"}, "notes_on_the_results": {"notes": ["The highest energy at which Ba 5p holds most of the states is −8.69 eV, and the next band begins 2.50 eV above that.", "The remaining notes are on the crystal's structure and ground state.", "The crystal's relaxation began in space group C2/c with 14 atoms in the primitive cell, and ended within 0.03 Å of the higher symmetry of space group C2/m.", "Without a U, the gap in r²SCAN of a compound with moments on an open d shell can be several times too narrow."]}, "run_times": {"this_property": ["Our DFT code, r²SCAN single point with density of states, 2 runs (28 atoms, 72 k-points, 480-point k-mesh for the density of states, spin-polarised): 3.0 to 3.4 min each on 16 vCPUs (AMD EPYC).", "Of these, the runs added for the analysis of the shells (methods run: r²SCAN) used 54 vCPU-minutes.", "Of these, the runs added for the analysis of the band edges (methods run: r²SCAN) used 49 vCPU-minutes.", "A calculation may also rest on runs that weren't added for it."]}}